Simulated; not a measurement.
{"material": "amorphous Si₄₅Y₃₉Al₈Sc₈ oxide", "family": "silicate, aluminate and oxynitride glasses", "design": {"Al": 8, "Mg": 0, "Sr": 0, "La": 0, "Y": 39, "Sc": 8, "Ta": 0, "Ti": 0, "nitrogen": 0}, "nominal_atomic_percent": {"Si": 16.51, "Y": 14.31, "Al": 2.94, "Sc": 2.94, "O": 63.3}, "method": "One small cell of this glass, which a learned potential quenched from the melt. r²SCAN in the DFT code relaxed the atoms without spin, in a cell whose volume the potential had set, and HSE06 was run on the result. A gap lies between a cell's highest filled and lowest empty levels at Γ, so tail and defect states count. The formation energy is from the elements' crystals and O₂ and N₂ molecules, with no correction. The quench is many orders of magnitude faster than any real melt's, and the glass has no hydrogen or pores, so a deposited film may be denser or lighter. This composition may crystallise or unmix when it is really melted.", "check_against_measurements": "None of these values has been checked against measurements.", "atoms_in_the_cell": {"Al": 2, "O": 50, "Sc": 3, "Si": 13, "Y": 11}, "shows_crystalline_order": false, "formation_energy_ev_per_atom": -3.349, "r2scan_gap_ev": 4.515, "hse06_gap_ev": 5.773, "relaxation": {"converged": true, "steps": 12, "energy_change_ev": -0.134, "largest_force_left_ev_per_angstrom": 0.049}, "structure_from_the_learned_potential": {"cubic_cell_side_angstrom": 10.188, "positions_angstrom": {"Al": [[6.299, 5.534, 4.27], [3.933, 7.346, 5.64]], "O": [[2.113, 4.867, 4.434], [8.54, 5.396, 8.72], [6.777, 1.981, 9.77], [5.005, 5.928, 5.453], [2.437, 6.967, 6.639], [3.126, 5.418, 0.794], [0.049, 1.194, 1.905], [6.34, 9.478, 9.823], [2.319, 4.181, 7.504], [0.424, 4.896, 0.909], [2.095, 1.125, 7.391], [8.331, 7.304, 0.353], [2.046, 9.75, 1.466], [5.405, 1.359, 4.373], [7.651, 1.851, 2.583], [4.972, 0.846, 8.198], [0.07, 2.572, 6.502], [4.819, 3.271, 6.575], [4.158, 3.243, 9.742], [7.427, 5.188, 5.712], [1.505, 5.973, 8.951], [7.803, 1.824, 5.033], [7.908, 0.624, 7.852], [7.712, 3.224, 7.51], [3.997, 7.945, 1.341], [6.127, 5.802, 9.769], [4.63, 8.693, 6.587], [4.177, 5.968, 8.196], [2.897, 8.539, 9.334], [0.361, 10.041, 9.672], [9.713, 4.162, 3.794], [10.096, 5.157, 6.194], [3.64, 7.838, 3.993], [5.923, 8.611, 2.9], [2.054, 1.915, 0.378], [7.55, 6.779, 3.78], [1.364, 7.315, 1.03], [7.924, 4.952, 1.236], [0.095, 6.72, 4.212], [7.082, 7.667, 7.686], [8.674, 8.817, 2.697], [9.858, 8.224, 7.528], [6.229, 3.785, 3.811], [5.223, 6.034, 2.734], [7.599, 9.138, 4.998], [2.302, 2.08, 4.965], [0.528, 0.161, 5.48], [9.269, 2.543, 9.493], [4.539, 0.932, 0.65], [3.973, 3.125, 2.103]], "Sc": [[3.6, 2.506, 7.87], [4.905, 4.781, 1.025], [8.674, 3.569, 5.616]], "Si": [[2.577, 8.433, 0.732], [2.654, 5.759, 7.735], [0.575, 5.209, 4.641], [1.043, 0.632, 0.738], [7.753, 5.853, 10.048], [5.677, 0.758, 9.683], [4.643, 7.59, 2.785], [7.362, 8.392, 3.56], [3.615, 2.271, 0.773], [7.96, 2.062, 8.614], [1.65, 5.796, 0.413], [1.242, 1.535, 6.021], [6.679, 2.195, 3.838]], "Y": [[8.647, 7.081, 6.186], [3.797, 3.464, 4.458], [8.51, 8.95, 9.048], [9.288, 0.428, 3.817], [9.402, 6.626, 2.221], [1.541, 9.144, 7.657], [9.171, 3.148, 1.52], [5.148, 7.955, 8.688], [6.086, 0.243, 6.232], [0.103, 4.117, 8.232], [6.062, 4.881, 7.406]]}}, "structure_relaxed_by_dft": {"cubic_cell_side_angstrom": 10.188, "positions_angstrom": {"Al": [[6.311, 5.494, 4.278], [3.889, 7.276, 5.653]], "O": [[2.104, 4.933, 4.454], [8.402, 5.409, 8.64], [6.81, 1.981, 9.725], [4.979, 5.868, 5.434], [2.399, 6.921, 6.639], [3.067, 5.42, 0.72], [0.065, 1.217, 1.896], [6.364, 9.489, 9.852], [2.287, 4.162, 7.567], [0.363, 4.879, 0.804], [2.054, 1.113, 7.449], [8.39, 7.269, 0.329], [2.045, 9.731, 1.53], [5.565, 1.267, 4.499], [7.562, 1.82, 2.486], [4.974, 0.825, 8.21], [0.073, 2.625, 6.508], [4.768, 3.299, 6.592], [4.212, 3.238, 9.73], [7.433, 5.248, 5.741], [1.463, 6.034, 8.916], [8.038, 1.848, 4.889], [7.927, 0.609, 7.818], [7.691, 3.202, 7.427], [3.981, 7.907, 1.371], [6.091, 5.913, 9.776], [4.562, 8.611, 6.629], [4.178, 5.955, 8.165], [2.905, 8.543, 9.382], [0.405, 10.065, 9.695], [9.69, 4.346, 3.742], [10.081, 5.215, 6.183], [3.589, 7.787, 4.018], [5.881, 8.579, 2.976], [2.125, 1.889, 0.417], [7.537, 6.72, 3.704], [1.336, 7.3, 1.043], [7.865, 4.918, 1.172], [0.115, 6.837, 4.232], [7.081, 7.887, 7.65], [8.646, 8.776, 2.636], [9.882, 8.236, 7.587], [6.292, 3.734, 3.887], [5.186, 5.995, 2.742], [7.661, 9.062, 4.961], [2.359, 2.138, 5.095], [0.556, 0.2, 5.482], [9.261, 2.558, 9.426], [4.601, 0.946, 0.689], [4.015, 3.168, 2.098]], "Sc": [[3.589, 2.477, 7.856], [4.836, 4.821, 0.993], [8.685, 3.621, 5.576]], "Si": [[2.562, 8.414, 0.771], [2.644, 5.739, 7.751], [0.579, 5.324, 4.646], [1.088, 0.634, 0.767], [7.72, 5.876, 10.028], [5.699, 0.758, 9.687], [4.607, 7.556, 2.826], [7.365, 8.336, 3.521], [3.681, 2.284, 0.78], [7.966, 2.057, 8.54], [1.588, 5.813, 0.361], [1.24, 1.56, 6.075], [6.747, 2.143, 3.853]], "Y": [[8.672, 7.14, 6.211], [3.778, 3.537, 4.497], [8.528, 9.008, 9.099], [9.355, 0.353, 3.799], [9.378, 6.536, 2.251], [1.581, 9.122, 7.671], [9.051, 3.091, 1.455], [5.148, 7.939, 8.753], [6.133, 0.029, 6.3], [0.059, 4.174, 8.21], [6.056, 4.86, 7.398]]}}, "run_times": ["a learned potential's quench at 7 K/ps in LAMMPS, 4 melts to a run, 4 runs (398 to 403 atoms): 3,454 to 4,079 s each on 4 vCPUs (AMD EPYC).", "a learned potential's quench of 6 small cells in LAMMPS (79 atoms): 342 s on 4 vCPUs (AMD EPYC).", "r²SCAN relaxation, 6 runs (79 atoms): 21 to 64 s each on 16 vCPUs (Intel Xeon).", "r²SCAN single point, 6 runs (79 atoms): 7 to 13 s each on 16 vCPUs (Intel Xeon).", "HSE06 single point, 6 runs (79 atoms): 15 to 31 s each on 16 vCPUs (Intel Xeon)."]}